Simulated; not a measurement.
{"series": "Thermal ALD from Rh(Me-amd)(CO)2 and AlH3(N(CH3)3)", "what_changes": "the film or its face", "about": "These values are gathered from the members' own records, and the series may have further members that aren't given here. A pair of members is compared in the methods that have both. The methods disagree on it if two put it in opposite orders, each by more than any stated margin, and it's otherwise too close to tell if one is within that margin. Signs are counted likewise. A percentage is null where the mean size is within the margin. Agreement between methods doesn't show that they're right.", "quantities": [{"quantity": "the lowest temperature at which the precursor by itself goes on depositing its metal, or a carbide, nitride, oxide or phosphide of it, in K", "methods_and_checks": ["Our own mean-field simulations of thermal ALD on one face of the film, every 25 °C from 50 to 650 °C, with rate constants from plane-wave DFT: rev-vdW-DF2's structures and vibrations, and each functional's single points. Doses are 10 Pa of the precursor for 2 s and 100 Pa of each co-reactant for 10 s. optB88-vdW is close kin to rev-vdW-DF2, and RPBE has no dispersion, which can give a molecule a false barrier to landing. The model has only the film's own surface and buries free carbon only where a quantity says so, so it can miss the decomposition that ends a real window. It assumes that by-products never return, so that an uphill cycle can run, that a dose of Si or B limits itself, and that just one layer of a compound film can react in a cycle, and mixes freely. It also assumes that H and a co-reactant's own species don't crowd the precursor's, though in DFT's layers they do. Many windows rest on that, so a note gives rev-vdW-DF2's value with shared crowding where it differs. Each cycle has its own list of steps, whose choice can change a carbon-bearing precursor's growth hundreds of times, and decide whether there is any. A full layer can jam, since a step's products need their whole size in it, which can give a false lack of growth. Growth can be very sensitive to those sizes: making one residue 7% smaller cut one cycle's a hundredfold, and giving fragments that differ only in H their own sizes, in place of one, moved some onsets by over 200 K, in several functionals alike. Growth counts as the film's where it's near its composition, the precursor doesn't go on depositing with its residues, and no one foreign solid stays favoured, with over one atom a nm² of its foreign elements on the face, through all the doses (in unlimited growth, the precursor's) of the last cycle, or of most of the last ones where they swing. One usually is after some dose, so a real film may be impure. Growth doesn't count as self-limited where a longer dose of the precursor, or of a co-reactant with Al or Zn, was found to raise the deposit steeply, to several layers. All four functionals put every checked deposition from a halide, a carbonyl or RuO4 too far uphill, by about half of its enthalpy's mean size, so a lack of growth, or etching, may be false even where they agree. This model missed our pass mark against published processes (70% of each outcome right, and temperatures within 50 K, better than guessing their median and 75% in order). So did an earlier version, whose cases guided its changes. It ran at its own doses, on flat faces, and is fitted to no case, but wasn't built blind to any. Growth counted, self-limited or not, at any temperature that the paper tried, unless one foreign solid stayed favoured. The figures are rev-vdW-DF2's. Its new cases are too few for a pass. Of 6 processes that grew the metal, it grew it in 3, but all of those are just old cases with one more dose. In 6 that grew an oxide or a nitride, it grew no metal, but nothing else either. For 7 precursors, its temperatures of decomposition were a mean 219 K from the published ones (42% of the absolute temperature; +162 K with its sign), or 120 K (23%; +40 K) if their carbon can become graphite, against 85 K for guessing their median. Many of the published ones are only upper bounds, and one is disputed. On the old cases, which are no test of the changes, it grew the metal in 19 of the 24 that did (RPBE in 4, and rev-vdW-DF2 in 2 if every adsorbate crowds every other), and wrongly in 3 of the 11 that didn't. It was off by 78 K (16%; +58 K) in 18 lowest reported temperatures of growth, against 47 K for guessing, and by 267 K (50%; +255 K) in 8 of decomposition, or 126 K (24%; +37 K) with graphite, against 86 K. Temperatures outside 50 to 650 °C count as those ends, and without graphite 9 of the 15 precursors didn't decompose below 650 °C. Most of the processes that grew the metal burn the ligands of Ru, Rh or Ir, and none confirms the model's growth from a chloride, or of a silicide or an aluminide. The model also missed our pass mark on published processes for Co, Cu, Ni, Pt, W and four nitrides, with no silicide or aluminide among them. They were listed beforehand, but the model was then changed after runs on closely related cycles, and a few weren't calculated. In rev-vdW-DF2 it grew the metal in 13 of 15 that did (7 if every adsorbate crowds every other, and 4 in RPBE), though two of those were only a Cu precursor's own decomposition. The count stayed at 13 until more of nitrogen's steps were added, which made it 14, but that came after these results had been seen, so the gain is no test. It grew the metal in just 2 of 12 more that had been set aside as poorer tests. It grew a conducting nitride in 2 of 10 that did, and only from 450 °C. Of 28 that gave an oxide, another nitride or nothing, it wrongly grew the conductor in 11 (4 with that crowding), and nothing in 14. With O₂ or O₃ as the only co-reactant, all 12 processes of Co, Cu, Ni and W really gave oxides, but it gave the metal in 7. It was off by a mean 122 K (23% of the absolute temperature; +89 K with its sign) in 11 lowest reported temperatures of growth, most of all on the nitrides, against 79 K for guessing their median. In 11 temperatures of decomposition, many only bounds and none on Cu or Ni, it was off by 264 K (51%; +264 K), or 135 K (26%; +84 K) with graphite, against 66 K. Those figures count as 650 °C the 2 that didn't grow below that, and the 7 that didn't decompose (1 with graphite)."], "members": [{"member": "Rh(111)", "note": "The precursor's carbon has no sink in the model's main runs, so any that stays shuts the face, and limits the growth by assumption. A lack of deposition by the precursor alone, or a window's upper end, is therefore no sign that it's stable. In the other limit, if its carbon can also become graphite with no barrier, which may be too easy, the precursor alone first goes on depositing at 275 °C in rev-vdW-DF2. Only bare C atoms and chains become graphite, so any other fragments can jam the face, and delay that by over 100 K.", "rev-vdW-DF2": 548.0, "r²SCAN+rVV10": 573.0, "optB88-vdW": 548.0, "RPBE": 373.0}, {"member": "RhAl(110)", "note": "Any metal from the precursor by itself grows at this compound face's rates, though it would soon cover the face, so such growth may be false. As the precursor lands, a ligand already lets go of much of its hold on the metal, so its binding includes that, and its first barriers aren't those of the whole molecule. Whether a search finds such a form is partly chance, and can make similar precursors' binding differ by over 2 eV. The precursor's carbon has no sink in the model's main runs, so any that stays shuts the face, and limits the growth by assumption. A lack of deposition by the precursor alone, or a window's upper end, is therefore no sign that it's stable. In the other limit, if its carbon can also become graphite with no barrier, which may be too easy, the precursor alone first goes on depositing at 100 °C in rev-vdW-DF2. Only bare C atoms and chains become graphite, so any other fragments can jam the face, and delay that by over 100 K.", "rev-vdW-DF2": 373.0, "r²SCAN+rVV10": 373.0, "optB88-vdW": 348.0, "RPBE": 348.0}], "agreement": {"margin": 25.0, "all methods but RPBE": {"on_each_member's_sign": {"agree": 2, "disagree": 0}, "on_each_pair's_order": {"agree": 1, "disagree": 0}}, "all methods": {"on_each_member's_sign": {"agree": 2, "disagree": 0}, "on_each_pair's_order": {"agree": 0, "disagree": 0, "too_close_to_tell": 1}}, "r²SCAN+rVV10 against rev-vdW-DF2": {"on_each_member's_sign": {"agree": 2, "disagree": 0}, "on_each_pair's_order": {"agree": 1, "disagree": 0}, "mean_difference": 12.5, "mean_absolute_difference_as_percent_of_the_mean_size": 2.7, "mean_absolute_difference_in_changes_between_members_as_percent_of_their_mean_size": 14.3}, "optB88-vdW against rev-vdW-DF2": {"on_each_member's_sign": {"agree": 2, "disagree": 0}, "on_each_pair's_order": {"agree": 1, "disagree": 0}, "mean_difference": -12.5, "mean_absolute_difference_as_percent_of_the_mean_size": 2.7, "mean_absolute_difference_in_changes_between_members_as_percent_of_their_mean_size": 14.3}, "RPBE against rev-vdW-DF2": {"on_each_member's_sign": {"agree": 2, "disagree": 0}, "on_each_pair's_order": {"agree": 0, "disagree": 0, "too_close_to_tell": 1}, "mean_difference": -100.0, "mean_absolute_difference_as_percent_of_the_mean_size": 21.7, "mean_absolute_difference_in_changes_between_members_as_percent_of_their_mean_size": 85.7}}}, {"quantity": "the lowest temperature at which one dose of the precursor by itself leaves a C atom a nm² in broken ligands, in K", "methods_and_checks": ["Our own mean-field simulations of thermal ALD on one face of the film, every 25 °C from 50 to 650 °C, with rate constants from plane-wave DFT: rev-vdW-DF2's structures and vibrations, and each functional's single points. Doses are 10 Pa of the precursor for 2 s and 100 Pa of each co-reactant for 10 s. optB88-vdW is close kin to rev-vdW-DF2, and RPBE has no dispersion, which can give a molecule a false barrier to landing. The model has only the film's own surface and buries free carbon only where a quantity says so, so it can miss the decomposition that ends a real window. It assumes that by-products never return, so that an uphill cycle can run, that a dose of Si or B limits itself, and that just one layer of a compound film can react in a cycle, and mixes freely. It also assumes that H and a co-reactant's own species don't crowd the precursor's, though in DFT's layers they do. Many windows rest on that, so a note gives rev-vdW-DF2's value with shared crowding where it differs. Each cycle has its own list of steps, whose choice can change a carbon-bearing precursor's growth hundreds of times, and decide whether there is any. A full layer can jam, since a step's products need their whole size in it, which can give a false lack of growth. Growth can be very sensitive to those sizes: making one residue 7% smaller cut one cycle's a hundredfold, and giving fragments that differ only in H their own sizes, in place of one, moved some onsets by over 200 K, in several functionals alike. Growth counts as the film's where it's near its composition, the precursor doesn't go on depositing with its residues, and no one foreign solid stays favoured, with over one atom a nm² of its foreign elements on the face, through all the doses (in unlimited growth, the precursor's) of the last cycle, or of most of the last ones where they swing. One usually is after some dose, so a real film may be impure. Growth doesn't count as self-limited where a longer dose of the precursor, or of a co-reactant with Al or Zn, was found to raise the deposit steeply, to several layers. All four functionals put every checked deposition from a halide, a carbonyl or RuO4 too far uphill, by about half of its enthalpy's mean size, so a lack of growth, or etching, may be false even where they agree. This model missed our pass mark against published processes (70% of each outcome right, and temperatures within 50 K, better than guessing their median and 75% in order). So did an earlier version, whose cases guided its changes. It ran at its own doses, on flat faces, and is fitted to no case, but wasn't built blind to any. Growth counted, self-limited or not, at any temperature that the paper tried, unless one foreign solid stayed favoured. The figures are rev-vdW-DF2's. Its new cases are too few for a pass. Of 6 processes that grew the metal, it grew it in 3, but all of those are just old cases with one more dose. In 6 that grew an oxide or a nitride, it grew no metal, but nothing else either. For 7 precursors, its temperatures of decomposition were a mean 219 K from the published ones (42% of the absolute temperature; +162 K with its sign), or 120 K (23%; +40 K) if their carbon can become graphite, against 85 K for guessing their median. Many of the published ones are only upper bounds, and one is disputed. On the old cases, which are no test of the changes, it grew the metal in 19 of the 24 that did (RPBE in 4, and rev-vdW-DF2 in 2 if every adsorbate crowds every other), and wrongly in 3 of the 11 that didn't. It was off by 78 K (16%; +58 K) in 18 lowest reported temperatures of growth, against 47 K for guessing, and by 267 K (50%; +255 K) in 8 of decomposition, or 126 K (24%; +37 K) with graphite, against 86 K. Temperatures outside 50 to 650 °C count as those ends, and without graphite 9 of the 15 precursors didn't decompose below 650 °C. Most of the processes that grew the metal burn the ligands of Ru, Rh or Ir, and none confirms the model's growth from a chloride, or of a silicide or an aluminide. The model also missed our pass mark on published processes for Co, Cu, Ni, Pt, W and four nitrides, with no silicide or aluminide among them. They were listed beforehand, but the model was then changed after runs on closely related cycles, and a few weren't calculated. In rev-vdW-DF2 it grew the metal in 13 of 15 that did (7 if every adsorbate crowds every other, and 4 in RPBE), though two of those were only a Cu precursor's own decomposition. The count stayed at 13 until more of nitrogen's steps were added, which made it 14, but that came after these results had been seen, so the gain is no test. It grew the metal in just 2 of 12 more that had been set aside as poorer tests. It grew a conducting nitride in 2 of 10 that did, and only from 450 °C. Of 28 that gave an oxide, another nitride or nothing, it wrongly grew the conductor in 11 (4 with that crowding), and nothing in 14. With O₂ or O₃ as the only co-reactant, all 12 processes of Co, Cu, Ni and W really gave oxides, but it gave the metal in 7. It was off by a mean 122 K (23% of the absolute temperature; +89 K with its sign) in 11 lowest reported temperatures of growth, most of all on the nitrides, against 79 K for guessing their median. In 11 temperatures of decomposition, many only bounds and none on Cu or Ni, it was off by 264 K (51%; +264 K), or 135 K (26%; +84 K) with graphite, against 66 K. Those figures count as 650 °C the 2 that didn't grow below that, and the 7 that didn't decompose (1 with graphite)."], "members": [{"member": "Rh(111)", "note": "Perhaps lower in rev-vdW-DF2, r²SCAN+rVV10, optB88-vdW and RPBE. The precursor's carbon has no sink in the model's main runs, so any that stays shuts the face, and limits the growth by assumption. A lack of deposition by the precursor alone, or a window's upper end, is therefore no sign that it's stable. In the other limit, if its carbon can also become graphite with no barrier, which may be too easy, the precursor alone first goes on depositing at 275 °C in rev-vdW-DF2. Only bare C atoms and chains become graphite, so any other fragments can jam the face, and delay that by over 100 K.", "rev-vdW-DF2": 323.0, "r²SCAN+rVV10": 323.0, "optB88-vdW": 323.0, "RPBE": 323.0}, {"member": "RhAl(110)", "note": "With shared crowding, 323 K. Any metal from the precursor by itself grows at this compound face's rates, though it would soon cover the face, so such growth may be false. As the precursor lands, a ligand already lets go of much of its hold on the metal, so its binding includes that, and its first barriers aren't those of the whole molecule. Whether a search finds such a form is partly chance, and can make similar precursors' binding differ by over 2 eV. The precursor's carbon has no sink in the model's main runs, so any that stays shuts the face, and limits the growth by assumption. A lack of deposition by the precursor alone, or a window's upper end, is therefore no sign that it's stable. In the other limit, if its carbon can also become graphite with no barrier, which may be too easy, the precursor alone first goes on depositing at 100 °C in rev-vdW-DF2. Only bare C atoms and chains become graphite, so any other fragments can jam the face, and delay that by over 100 K.", "rev-vdW-DF2": 448.0, "r²SCAN+rVV10": 548.0, "optB88-vdW": 398.0, "RPBE": 773.0}], "agreement": {"margin": 25.0, "all methods but RPBE": {"on_each_member's_sign": {"agree": 2, "disagree": 0}, "on_each_pair's_order": {"agree": 1, "disagree": 0}}, "all methods": {"on_each_member's_sign": {"agree": 2, "disagree": 0}, "on_each_pair's_order": {"agree": 1, "disagree": 0}}, "r²SCAN+rVV10 against rev-vdW-DF2": {"on_each_member's_sign": {"agree": 2, "disagree": 0}, "on_each_pair's_order": {"agree": 1, "disagree": 0}, "mean_difference": 50.0, "mean_absolute_difference_as_percent_of_the_mean_size": 13.0, "mean_absolute_difference_in_changes_between_members_as_percent_of_their_mean_size": 80.0}, "optB88-vdW against rev-vdW-DF2": {"on_each_member's_sign": {"agree": 2, "disagree": 0}, "on_each_pair's_order": {"agree": 1, "disagree": 0}, "mean_difference": -25.0, "mean_absolute_difference_as_percent_of_the_mean_size": 6.5, "mean_absolute_difference_in_changes_between_members_as_percent_of_their_mean_size": 40.0}, "RPBE against rev-vdW-DF2": {"on_each_member's_sign": {"agree": 2, "disagree": 0}, "on_each_pair's_order": {"agree": 1, "disagree": 0}, "mean_difference": 162.0, "mean_absolute_difference_as_percent_of_the_mean_size": 42.2, "mean_absolute_difference_in_changes_between_members_as_percent_of_their_mean_size": 260.0}}}, {"quantity": "the lowest temperature at which the precursor by itself goes on depositing if its carbon can also become graphite with no barrier, in K", "methods_and_checks": ["Our own mean-field simulations of thermal ALD on one face of the film, every 25 °C from 50 to 650 °C, with rate constants from plane-wave DFT: rev-vdW-DF2's structures and vibrations, and each functional's single points. Doses are 10 Pa of the precursor for 2 s and 100 Pa of each co-reactant for 10 s. optB88-vdW is close kin to rev-vdW-DF2, and RPBE has no dispersion, which can give a molecule a false barrier to landing. The model has only the film's own surface and buries free carbon only where a quantity says so, so it can miss the decomposition that ends a real window. It assumes that by-products never return, so that an uphill cycle can run, that a dose of Si or B limits itself, and that just one layer of a compound film can react in a cycle, and mixes freely. It also assumes that H and a co-reactant's own species don't crowd the precursor's, though in DFT's layers they do. Many windows rest on that, so a note gives rev-vdW-DF2's value with shared crowding where it differs. Each cycle has its own list of steps, whose choice can change a carbon-bearing precursor's growth hundreds of times, and decide whether there is any. A full layer can jam, since a step's products need their whole size in it, which can give a false lack of growth. Growth can be very sensitive to those sizes: making one residue 7% smaller cut one cycle's a hundredfold, and giving fragments that differ only in H their own sizes, in place of one, moved some onsets by over 200 K, in several functionals alike. Growth counts as the film's where it's near its composition, the precursor doesn't go on depositing with its residues, and no one foreign solid stays favoured, with over one atom a nm² of its foreign elements on the face, through all the doses (in unlimited growth, the precursor's) of the last cycle, or of most of the last ones where they swing. One usually is after some dose, so a real film may be impure. Growth doesn't count as self-limited where a longer dose of the precursor, or of a co-reactant with Al or Zn, was found to raise the deposit steeply, to several layers. All four functionals put every checked deposition from a halide, a carbonyl or RuO4 too far uphill, by about half of its enthalpy's mean size, so a lack of growth, or etching, may be false even where they agree. This model missed our pass mark against published processes (70% of each outcome right, and temperatures within 50 K, better than guessing their median and 75% in order). So did an earlier version, whose cases guided its changes. It ran at its own doses, on flat faces, and is fitted to no case, but wasn't built blind to any. Growth counted, self-limited or not, at any temperature that the paper tried, unless one foreign solid stayed favoured. The figures are rev-vdW-DF2's. Its new cases are too few for a pass. Of 6 processes that grew the metal, it grew it in 3, but all of those are just old cases with one more dose. In 6 that grew an oxide or a nitride, it grew no metal, but nothing else either. For 7 precursors, its temperatures of decomposition were a mean 219 K from the published ones (42% of the absolute temperature; +162 K with its sign), or 120 K (23%; +40 K) if their carbon can become graphite, against 85 K for guessing their median. Many of the published ones are only upper bounds, and one is disputed. On the old cases, which are no test of the changes, it grew the metal in 19 of the 24 that did (RPBE in 4, and rev-vdW-DF2 in 2 if every adsorbate crowds every other), and wrongly in 3 of the 11 that didn't. It was off by 78 K (16%; +58 K) in 18 lowest reported temperatures of growth, against 47 K for guessing, and by 267 K (50%; +255 K) in 8 of decomposition, or 126 K (24%; +37 K) with graphite, against 86 K. Temperatures outside 50 to 650 °C count as those ends, and without graphite 9 of the 15 precursors didn't decompose below 650 °C. Most of the processes that grew the metal burn the ligands of Ru, Rh or Ir, and none confirms the model's growth from a chloride, or of a silicide or an aluminide. The model also missed our pass mark on published processes for Co, Cu, Ni, Pt, W and four nitrides, with no silicide or aluminide among them. They were listed beforehand, but the model was then changed after runs on closely related cycles, and a few weren't calculated. In rev-vdW-DF2 it grew the metal in 13 of 15 that did (7 if every adsorbate crowds every other, and 4 in RPBE), though two of those were only a Cu precursor's own decomposition. The count stayed at 13 until more of nitrogen's steps were added, which made it 14, but that came after these results had been seen, so the gain is no test. It grew the metal in just 2 of 12 more that had been set aside as poorer tests. It grew a conducting nitride in 2 of 10 that did, and only from 450 °C. Of 28 that gave an oxide, another nitride or nothing, it wrongly grew the conductor in 11 (4 with that crowding), and nothing in 14. With O₂ or O₃ as the only co-reactant, all 12 processes of Co, Cu, Ni and W really gave oxides, but it gave the metal in 7. It was off by a mean 122 K (23% of the absolute temperature; +89 K with its sign) in 11 lowest reported temperatures of growth, most of all on the nitrides, against 79 K for guessing their median. In 11 temperatures of decomposition, many only bounds and none on Cu or Ni, it was off by 264 K (51%; +264 K), or 135 K (26%; +84 K) with graphite, against 66 K. Those figures count as 650 °C the 2 that didn't grow below that, and the 7 that didn't decompose (1 with graphite)."], "members": [{"member": "Rh(111)", "note": "The precursor's carbon has no sink in the model's main runs, so any that stays shuts the face, and limits the growth by assumption. A lack of deposition by the precursor alone, or a window's upper end, is therefore no sign that it's stable. In the other limit, if its carbon can also become graphite with no barrier, which may be too easy, the precursor alone first goes on depositing at 275 °C in rev-vdW-DF2. Only bare C atoms and chains become graphite, so any other fragments can jam the face, and delay that by over 100 K.", "rev-vdW-DF2": 548.0, "r²SCAN+rVV10": 573.0, "optB88-vdW": 548.0, "RPBE": 373.0}, {"member": "RhAl(110)", "note": "Any metal from the precursor by itself grows at this compound face's rates, though it would soon cover the face, so such growth may be false. As the precursor lands, a ligand already lets go of much of its hold on the metal, so its binding includes that, and its first barriers aren't those of the whole molecule. Whether a search finds such a form is partly chance, and can make similar precursors' binding differ by over 2 eV. The precursor's carbon has no sink in the model's main runs, so any that stays shuts the face, and limits the growth by assumption. A lack of deposition by the precursor alone, or a window's upper end, is therefore no sign that it's stable. In the other limit, if its carbon can also become graphite with no barrier, which may be too easy, the precursor alone first goes on depositing at 100 °C in rev-vdW-DF2. Only bare C atoms and chains become graphite, so any other fragments can jam the face, and delay that by over 100 K.", "rev-vdW-DF2": 373.0, "r²SCAN+rVV10": 373.0, "optB88-vdW": 348.0, "RPBE": 348.0}], "agreement": {"margin": 25.0, "all methods but RPBE": {"on_each_member's_sign": {"agree": 2, "disagree": 0}, "on_each_pair's_order": {"agree": 1, "disagree": 0}}, "all methods": {"on_each_member's_sign": {"agree": 2, "disagree": 0}, "on_each_pair's_order": {"agree": 0, "disagree": 0, "too_close_to_tell": 1}}, "r²SCAN+rVV10 against rev-vdW-DF2": {"on_each_member's_sign": {"agree": 2, "disagree": 0}, "on_each_pair's_order": {"agree": 1, "disagree": 0}, "mean_difference": 12.5, "mean_absolute_difference_as_percent_of_the_mean_size": 2.7, "mean_absolute_difference_in_changes_between_members_as_percent_of_their_mean_size": 14.3}, "optB88-vdW against rev-vdW-DF2": {"on_each_member's_sign": {"agree": 2, "disagree": 0}, "on_each_pair's_order": {"agree": 1, "disagree": 0}, "mean_difference": -12.5, "mean_absolute_difference_as_percent_of_the_mean_size": 2.7, "mean_absolute_difference_in_changes_between_members_as_percent_of_their_mean_size": 14.3}, "RPBE against rev-vdW-DF2": {"on_each_member's_sign": {"agree": 2, "disagree": 0}, "on_each_pair's_order": {"agree": 0, "disagree": 0, "too_close_to_tell": 1}, "mean_difference": -100.0, "mean_absolute_difference_as_percent_of_the_mean_size": 21.7, "mean_absolute_difference_in_changes_between_members_as_percent_of_their_mean_size": 85.7}}}, {"quantity": "the width of the film's window of self-limited growth up to 400 °C, in K (25 for each temperature in it)", "methods_and_checks": ["Our own mean-field simulations of thermal ALD on one face of the film, every 25 °C from 50 to 650 °C, with rate constants from plane-wave DFT: rev-vdW-DF2's structures and vibrations, and each functional's single points. Doses are 10 Pa of the precursor for 2 s and 100 Pa of each co-reactant for 10 s. optB88-vdW is close kin to rev-vdW-DF2, and RPBE has no dispersion, which can give a molecule a false barrier to landing. The model has only the film's own surface and buries free carbon only where a quantity says so, so it can miss the decomposition that ends a real window. It assumes that by-products never return, so that an uphill cycle can run, that a dose of Si or B limits itself, and that just one layer of a compound film can react in a cycle, and mixes freely. It also assumes that H and a co-reactant's own species don't crowd the precursor's, though in DFT's layers they do. Many windows rest on that, so a note gives rev-vdW-DF2's value with shared crowding where it differs. Each cycle has its own list of steps, whose choice can change a carbon-bearing precursor's growth hundreds of times, and decide whether there is any. A full layer can jam, since a step's products need their whole size in it, which can give a false lack of growth. Growth can be very sensitive to those sizes: making one residue 7% smaller cut one cycle's a hundredfold, and giving fragments that differ only in H their own sizes, in place of one, moved some onsets by over 200 K, in several functionals alike. Growth counts as the film's where it's near its composition, the precursor doesn't go on depositing with its residues, and no one foreign solid stays favoured, with over one atom a nm² of its foreign elements on the face, through all the doses (in unlimited growth, the precursor's) of the last cycle, or of most of the last ones where they swing. One usually is after some dose, so a real film may be impure. Growth doesn't count as self-limited where a longer dose of the precursor, or of a co-reactant with Al or Zn, was found to raise the deposit steeply, to several layers. All four functionals put every checked deposition from a halide, a carbonyl or RuO4 too far uphill, by about half of its enthalpy's mean size, so a lack of growth, or etching, may be false even where they agree. This model missed our pass mark against published processes (70% of each outcome right, and temperatures within 50 K, better than guessing their median and 75% in order). So did an earlier version, whose cases guided its changes. It ran at its own doses, on flat faces, and is fitted to no case, but wasn't built blind to any. Growth counted, self-limited or not, at any temperature that the paper tried, unless one foreign solid stayed favoured. The figures are rev-vdW-DF2's. Its new cases are too few for a pass. Of 6 processes that grew the metal, it grew it in 3, but all of those are just old cases with one more dose. In 6 that grew an oxide or a nitride, it grew no metal, but nothing else either. For 7 precursors, its temperatures of decomposition were a mean 219 K from the published ones (42% of the absolute temperature; +162 K with its sign), or 120 K (23%; +40 K) if their carbon can become graphite, against 85 K for guessing their median. Many of the published ones are only upper bounds, and one is disputed. On the old cases, which are no test of the changes, it grew the metal in 19 of the 24 that did (RPBE in 4, and rev-vdW-DF2 in 2 if every adsorbate crowds every other), and wrongly in 3 of the 11 that didn't. It was off by 78 K (16%; +58 K) in 18 lowest reported temperatures of growth, against 47 K for guessing, and by 267 K (50%; +255 K) in 8 of decomposition, or 126 K (24%; +37 K) with graphite, against 86 K. Temperatures outside 50 to 650 °C count as those ends, and without graphite 9 of the 15 precursors didn't decompose below 650 °C. Most of the processes that grew the metal burn the ligands of Ru, Rh or Ir, and none confirms the model's growth from a chloride, or of a silicide or an aluminide. The model also missed our pass mark on published processes for Co, Cu, Ni, Pt, W and four nitrides, with no silicide or aluminide among them. They were listed beforehand, but the model was then changed after runs on closely related cycles, and a few weren't calculated. In rev-vdW-DF2 it grew the metal in 13 of 15 that did (7 if every adsorbate crowds every other, and 4 in RPBE), though two of those were only a Cu precursor's own decomposition. The count stayed at 13 until more of nitrogen's steps were added, which made it 14, but that came after these results had been seen, so the gain is no test. It grew the metal in just 2 of 12 more that had been set aside as poorer tests. It grew a conducting nitride in 2 of 10 that did, and only from 450 °C. Of 28 that gave an oxide, another nitride or nothing, it wrongly grew the conductor in 11 (4 with that crowding), and nothing in 14. With O₂ or O₃ as the only co-reactant, all 12 processes of Co, Cu, Ni and W really gave oxides, but it gave the metal in 7. It was off by a mean 122 K (23% of the absolute temperature; +89 K with its sign) in 11 lowest reported temperatures of growth, most of all on the nitrides, against 79 K for guessing their median. In 11 temperatures of decomposition, many only bounds and none on Cu or Ni, it was off by 264 K (51%; +264 K), or 135 K (26%; +84 K) with graphite, against 66 K. Those figures count as 650 °C the 2 that didn't grow below that, and the 7 that didn't decompose (1 with graphite)."], "members": [{"member": "Rh(111)", "note": "The precursor's carbon has no sink in the model's main runs, so any that stays shuts the face, and limits the growth by assumption. A lack of deposition by the precursor alone, or a window's upper end, is therefore no sign that it's stable. In the other limit, if its carbon can also become graphite with no barrier, which may be too easy, the precursor alone first goes on depositing at 275 °C in rev-vdW-DF2. Only bare C atoms and chains become graphite, so any other fragments can jam the face, and delay that by over 100 K.", "rev-vdW-DF2": 0.0, "r²SCAN+rVV10": 0.0, "optB88-vdW": 0.0, "RPBE": 0.0}, {"member": "RhAl(110)", "note": "Any metal from the precursor by itself grows at this compound face's rates, though it would soon cover the face, so such growth may be false. As the precursor lands, a ligand already lets go of much of its hold on the metal, so its binding includes that, and its first barriers aren't those of the whole molecule. Whether a search finds such a form is partly chance, and can make similar precursors' binding differ by over 2 eV. The precursor's carbon has no sink in the model's main runs, so any that stays shuts the face, and limits the growth by assumption. A lack of deposition by the precursor alone, or a window's upper end, is therefore no sign that it's stable. In the other limit, if its carbon can also become graphite with no barrier, which may be too easy, the precursor alone first goes on depositing at 100 °C in rev-vdW-DF2. Only bare C atoms and chains become graphite, so any other fragments can jam the face, and delay that by over 100 K.", "rev-vdW-DF2": 0.0, "r²SCAN+rVV10": 0.0, "optB88-vdW": 0.0, "RPBE": 0.0}], "agreement": {"margin": 25.0, "all methods but RPBE": {"on_each_member's_sign": {"agree": 0, "disagree": 0, "too_close_to_tell": 2}, "on_each_pair's_order": {"agree": 0, "disagree": 0, "too_close_to_tell": 1}}, "all methods": {"on_each_member's_sign": {"agree": 0, "disagree": 0, "too_close_to_tell": 2}, "on_each_pair's_order": {"agree": 0, "disagree": 0, "too_close_to_tell": 1}}, "r²SCAN+rVV10 against rev-vdW-DF2": {"on_each_member's_sign": {"agree": 0, "disagree": 0, "too_close_to_tell": 2}, "on_each_pair's_order": {"agree": 0, "disagree": 0, "too_close_to_tell": 1}, "mean_difference": 0.0, "mean_absolute_difference_as_percent_of_the_mean_size": null, "mean_absolute_difference_in_changes_between_members_as_percent_of_their_mean_size": null}, "optB88-vdW against rev-vdW-DF2": {"on_each_member's_sign": {"agree": 0, "disagree": 0, "too_close_to_tell": 2}, "on_each_pair's_order": {"agree": 0, "disagree": 0, "too_close_to_tell": 1}, "mean_difference": 0.0, "mean_absolute_difference_as_percent_of_the_mean_size": null, "mean_absolute_difference_in_changes_between_members_as_percent_of_their_mean_size": null}, "RPBE against rev-vdW-DF2": {"on_each_member's_sign": {"agree": 0, "disagree": 0, "too_close_to_tell": 2}, "on_each_pair's_order": {"agree": 0, "disagree": 0, "too_close_to_tell": 1}, "mean_difference": 0.0, "mean_absolute_difference_as_percent_of_the_mean_size": null, "mean_absolute_difference_in_changes_between_members_as_percent_of_their_mean_size": null}}}]}